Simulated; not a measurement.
{"formula": "Sn7F16", "space_group": "C2/c", "property": "electric field gradients and quadrupole couplings", "method": {"name": "r²SCAN+rVV10", "program": "dft", "known_error": "In our tests on 74 crystals, 83 quadrupole couplings of various elements lay typically 10% from the measured ones, and within 25% four times in five, though small ones can be far off."}, "notes": ["The gradients are for atoms at rest. Vzz is the tensor's principal value of largest size. A site's number counts its element's sites in the structure's order.", "Spin–orbit coupling is left out, which can move the gradients at and beside Sn. In our tests it moved some heavy elements' by next to nothing, and Bi's in Bi₂Se₃ by over half.", "The remaining notes are on the crystal's structure and ground state.", "The gap of a halide in r²SCAN+rVV10 is typically 25 to 35% too narrow, by our tests."], "structure": {"cell": {"a": 18.137, "b": 7.657, "c": 10.923, "beta": 91.33}, "sites": [["Sn", "4e", 0, 0.1671, 0.25], ["Sn", "8f", 0.0725, 0.3299, 0.8909], ["Sn", "8f", 0.1463, 0.1034, 0.5286], ["Sn", "8f", 0.2068, 0.4116, 0.1787], ["F", "8f", 0.038, 0.1607, 0.0823], ["F", "8f", 0.0739, 0.0126, 0.7927], ["F", "8f", 0.0724, 0.3489, 0.2967], ["F", "8f", 0.1301, 0.4915, 0.014], ["F", "8f", 0.1527, 0.3603, 0.7516], ["F", "8f", 0.1605, 0.16, 0.9568], ["F", "8f", 0.2212, 0.0075, 0.6567], ["F", "8f", 0.2362, 0.1289, 0.4064]], "relaxed_in": "r²SCAN+rVV10", "starting_structure": "a guess, made by putting other elements into another crystal's structure, and relaxing or resizing it with learned potentials"}, "values": {"sites": {"Sn1": {"Vzz_1e21_V_per_m2": 1.47, "asymmetry": 0.62}, "Sn2": {"Vzz_1e21_V_per_m2": -21.7, "asymmetry": 0.33}, "Sn3": {"Vzz_1e21_V_per_m2": -23.6, "asymmetry": 0.35}, "Sn4": {"Vzz_1e21_V_per_m2": -16.0, "asymmetry": 0.35}, "F1": {"Vzz_1e21_V_per_m2": 11.1, "asymmetry": 0.17, "Vzz_axis": "towards a neighbouring Sn"}, "F2": {"Vzz_1e21_V_per_m2": 10.5, "asymmetry": 0.03, "Vzz_axis": "towards a neighbouring Sn"}, "F3": {"Vzz_1e21_V_per_m2": 11.0, "asymmetry": 0.17, "Vzz_axis": "towards a neighbouring Sn"}, "F4": {"Vzz_1e21_V_per_m2": 8.25, "asymmetry": 0.23, "Vzz_axis": "at 15° to its shortest bond (to Sn)"}, "F5": {"Vzz_1e21_V_per_m2": 8.97, "asymmetry": 0.53, "Vzz_axis": "at 23° to its shortest bond (to Sn)"}, "F6": {"Vzz_1e21_V_per_m2": 8.06, "asymmetry": 0.67, "Vzz_axis": "at 24° to its shortest bond (to Sn)"}, "F7": {"Vzz_1e21_V_per_m2": 9.67, "asymmetry": 0.1, "Vzz_axis": "at 12° to its shortest bond (to Sn)"}, "F8": {"Vzz_1e21_V_per_m2": 8.13, "asymmetry": 0.53, "Vzz_axis": "at 27° to its shortest bond (to Sn)"}}}, "ground_state": {"method": "r²SCAN+rVV10", "program": "dft", "energy_above_hull_meV_per_atom": 5, "magnetic_order": "none"}, "notes_on_the_results": {"notes": ["By Löwdin's projections, F1's p orbital along the axis of Vzz holds 1.77 electrons, and the two across it 1.93 each on average; F2's p orbital along the axis of Vzz holds 1.77 electrons, and the two across it 1.93 each on average; F3's p orbital along the axis of Vzz holds 1.77 electrons, and the two across it 1.93 each on average. These counts move charge from anions to cations, so they compare only between sites with like neighbours, and to about 0.03 electron. In our tests an imbalance of under 0.2 electron followed the gradient poorly."]}, "run_times": {"this_property": ["r²SCAN+rVV10 single point with electric field gradients (46 atoms, 48 k-points): 24 s on 16 vCPUs (AMD EPYC).", "r²SCAN+rVV10 single point (46 atoms, 48 k-points): 47 s on 16 vCPUs (AMD EPYC).", "Together these used 19 vCPU-minutes."]}}